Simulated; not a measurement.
{"formula": "FrSb2Te4", "space_group": "P-1", "property": "orbital make-up of the electronic states", "method": {"name": "r²SCAN+rVV10, with Löwdin's projections of the states", "program": "our DFT code", "known_error": "In our tests on 61 crystals, our DFT code and VASP agreed within 0.05 eV on a centre and 1 point on a share nine times in ten, but another choice of orbitals often changes a share by 10 to 60% of itself, and typically moves a centre by 0.1 eV, or by 0.3 for an early metal's d and 0.7 for a metal's p."}, "notes": ["Our DFT code projects the states on free atoms' orbitals, made orthogonal by Löwdin's method, and our own script averages over energy, so counts and shares are approximate.", "A shell's centre is the mean energy of the middle 80% of its filled states, over all its element's atoms, and its marks are the means around their 10% and 90% points. Its count includes its share of the bonds, so a formally empty shell has one too.", "Energies are from the valence-band top, and states are counted down to −17 eV. A shell may have gaps between its marks, so its centre is a mean and needn't be a level. Weight in a distant band can pull a mark far out, and the centre too.", "The shares of the highest filled and the lowest empty state are means over any states that are degenerate with them. Those within 0.3 eV can differ, since a flatter band nearby can outweigh that state.", "The rest of the states lies in shells that aren't named, such as most elements' outer s, or in no orbital, as between the atoms. Most metals' empty p shells aren't projected on, so their neighbours' counts and shares take in part of that weight.", "These states are calculated without spin–orbit coupling, which would split Sb 5p and Te 5p.", "The remaining notes are on the crystal's structure and ground state.", "Nearly all the compounds of Fr from which the hull is built are copies of like elements' compounds, so a missing competing phase is likelier than usual.", "Without spin–orbit coupling, a narrow gap in r²SCAN+rVV10 of a compound of Sb, Te, Hg or Tl can be too wide as well as too narrow."], "structure": {"cell": {"a": 6.989, "b": 7.556, "c": 10.511, "alpha": 80.08, "beta": 85.25, "gamma": 74.51}, "sites": [["Fr", "2i", 0.1603, 0.1828, 0.0557], ["Sb", "2i", 0.1578, 0.1948, 0.5258], ["Sb", "2i", 0.4436, 0.6065, 0.6549], ["Te", "2i", 0.0895, 0.4895, 0.7021], ["Te", "2i", 0.219, 0.8522, 0.3865], ["Te", "2i", 0.342, 0.942, 0.754], ["Te", "2i", 0.3927, 0.6017, 0.0944]], "relaxed_in": "r²SCAN+rVV10", "starting_structure": "a guess, made by putting other elements into another crystal's structure, with its cell estimated from like compounds, by learned potentials and a fit to DFT's volumes"}, "values": {"filled_shells": {"Sb 5s": {"electrons_per_atom": 1.9, "centre_eV": -8.94, "lower_mark_eV": -12.3, "upper_mark_eV": -2.9}, "Sb 5p": {"electrons_per_atom": 2.8, "centre_eV": null, "lower_mark_eV": null, "upper_mark_eV": -1.6}, "Te 5s": {"electrons_per_atom": 1.9, "centre_eV": -10.83, "lower_mark_eV": -12.4, "upper_mark_eV": -7.0}, "Te 5p": {"electrons_per_atom": 4.4, "centre_eV": -2.23, "lower_mark_eV": -5.3, "upper_mark_eV": -0.6}}, "shares_within_0.3_eV_of_the_valence_band_top_percent": {"Te 5p": 81, "Sb 5p": 9, "Sb 5s": 7, "Te 5s": 1, "the rest": 3}, "shares_within_0.3_eV_of_the_conduction_band_bottom_percent": {"Te 5p": 51, "Sb 5p": 33, "Sb 5s": 5, "Te 5s": 4, "the rest": 7}, "shares_of_the_highest_filled_state_percent": {"Te 5p": 79, "Sb 5p": 9, "Sb 5s": 9, "the rest": 3}, "shares_of_the_lowest_empty_state_percent": {"Te 5p": 54, "Sb 5p": 29, "Sb 5s": 6, "Te 5s": 4, "the rest": 7}}, "ground_state": {"method": "r²SCAN+rVV10", "program": "our DFT code", "energy_above_hull_meV_per_atom": 0, "magnetic_order": "none"}, "notes_on_the_results": {"notes": ["Part of Sb 5p lies far down, among the s bands, which pull its lower mark down to −8.8 eV, and can pull its centre too, which comes out at −3.56 eV, so neither is given as a value."]}, "run_times": {"this_property": ["Our DFT code, r²SCAN+rVV10 single point with density of states (14 atoms, 60 k-points, 432-point k-mesh for the density of states): 3.1 min on 16 vCPUs (Intel Xeon)."]}}